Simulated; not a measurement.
{"formula": "Ba3Sr2Ti5O15", "space_group": "C2/m", "property": "the electronic and static permittivities, Born charges and optical vibrations at Γ", "method": {"name": "the dielectric response, starting from the crystal as relaxed in r²SCANh", "program": "our DFT code", "run_in": "r²SCANh", "by_quantity": ["birefringence: r²SCANh, of the electrons alone, at long wavelengths; in size", "refractive index: r²SCANh, of the electrons alone, at long wavelengths"], "in_general": "Perturbation theory gives the electronic permittivity and, except in most magnets, the Born charges. Where it can't take the ground state's functional, another stands in. Harmonic vibrations give the ions' part. Against measurements, r²SCAN's electronic permittivity was typically 5% off (HSE06's 2%), at worst 31% high or 66% low, and the top frequency 3%. Across 120 crystals, r²SCAN's static permittivity was typically 4% off below 20, and 21% above. Our DFT code gives the electrons' response and force constants. A repeat uses VASP. Our own scripts take slopes where runs give only forces or Berry phases, impose symmetry and sum rules, find the modes, and apply Gonze and Lee's formulas.", "caveats": ["Our DFT code calculated the response to a field and the vibrations at Γ by perturbation theory in r²SCANh, for the relaxed crystal. The force constants come from a coarser k-mesh than usual, and are corrected by the change that r²SCAN shows between the two. The field's k-mesh was a little too coarse. So the response is corrected by two thirds of the change that r²SCAN shows from that mesh to a converged one, since HSE06's electronic permittivity changed by about that share in our tests.", "Those differ slightly, which adds to the error of any difference between the runs, and can by itself fail a check.", "The real crystal has Ba and Sr at random. This is an ordered model of it, in a supercell of five formula units, which isn't cubic."]}, "caution": "Some of these results are doubtful; see the notes after them.", "values": {"electronic_permittivity": 5.47, "static_permittivity": null, "refractive_index": 2.339, "birefringence": 0.002, "lowest_optical_vibration_at_Γ_in_cm⁻¹": -183, "highest_vibration_at_Γ_without_the_longitudinal_shift_in_cm⁻¹": 785, "highest_vibration_at_Γ_with_the_longitudinal_shift_in_cm⁻¹": 785}, "structure": {"cell": {"a": 16.742, "b": 5.585, "c": 6.841, "beta": 105.8}, "sites": [["Ba", "2a", 0, 0, 0], ["Ba", "4i", 0.4001, 0, 0.6015], ["Sr", "4i", 0.1997, 0, 0.8006], ["Ti", "2c", 0, 0, 0.5], ["Ti", "4i", 0.2011, 0, 0.2998], ["Ti", "4i", 0.3978, 0, 0.0995], ["O", "2b", 0, 0.5, 0], ["O", "4f", 0.25, 0.25, 0.5], ["O", "4i", 0.1006, 0, 0.3997], ["O", "4i", 0.2994, 0, 0.1988], ["O", "8j", 0.0523, 0.2475, 0.7002], ["O", "8j", 0.1532, 0.2504, 0.0972]], "relaxed_in": "r²SCANh", "starting_structure": "a guess, made by putting Sr on some of the Ba sites of a supercell of BaTiO3"}, "notes_on_the_results": {"notes": ["Our DFT code calculated the response to a field and the vibrations at Γ by perturbation theory in r²SCANh, for the relaxed crystal. The force constants come from a coarser k-mesh than usual, and are corrected by the change that r²SCAN shows between the two. The field's k-mesh was a little too coarse. So the response is corrected by two thirds of the change that r²SCAN shows from that mesh to a converged one, since HSE06's electronic permittivity changed by about that share in our tests. Uncorrected, its mean is 5.40.", "Electronic permittivity ε∞, with the ions held: 5.47 along b, and from 5.46 to 5.48 in the plane of a and c, with a mean of 5.47. Well below the gap and above the vibrations, the mean gives a refractive index of 2.339, and the birefringence is 0.002.", "Born charges in e, as means over directions, with their range over an element's sites: Ba +2.72, Sr +2.53, Ti +7.00 to +7.08, O −3.26 to −3.21.", "The static permittivity is too unsure to count as a result. A vibration at Γ is imaginary, at 183i cm⁻¹, so in r²SCANh the crystal would distort, unless zero-point motion or heat holds it. The ions' response holds only at a minimum. Moving the atoms along the vibration at 183i cm⁻¹ would lower the space group to Cm. From the electrons and the real vibrations alone, the static permittivity would be 7.79 along b, and from 7.78 to 8.02 in the plane of a and c, with a mean of 7.86.", "Optical vibrations at Γ, without the longitudinal shift, run from 183i to 785 cm⁻¹, and number 72. Other imaginary ones lie at 182i and 181i cm⁻¹. The lowest one's kinetic energy is 56% O and 43% Ti, and the highest one's 97% O. With the field that a long polar wave brings, the polar vibrations reach 784 cm⁻¹ at most, so the highest frequency is still the 785 of one that isn't polar.", "By site, the lowest vibration's kinetic energy is 17% Ti2, 17% Ti3, 12% O3, 11% O6 and 11% O5."], "on_the_method": {"caveats": ["The static permittivity is too unsure to count as a result. A vibration at Γ is imaginary, at 183i cm⁻¹, so in r²SCANh the crystal would distort, unless zero-point motion or heat holds it.", "Other imaginary ones lie at 182i and 181i cm⁻¹."]}}, "run_times": {"this_calculation": ["Our DFT code, r²SCANh DFPT Γ-point phonons with their ground state (25 atoms, 15 k-points): 50 min on 16 vCPUs (AMD EPYC).", "Our DFT code, r²SCAN DFPT Γ-point phonons with their ground state, 2 runs (25 atoms): 39 s (15 k-points) and 53 s (60 k-points) on 16 vCPUs (AMD EPYC).", "Our DFT code, r²SCANh single point (25 atoms, 16 k-points): 27 s on 16 vCPUs (Intel Xeon).", "Our DFT code, r²SCANh DFPT permittivity and Born charges with their ground state (25 atoms, 16 k-points): 12 min on 16 vCPUs (Intel Xeon).", "Our DFT code, r²SCAN DFPT permittivity and Born charges with their ground state (25 atoms, 16 k-points): 52 s on 16 vCPUs (AMD EPYC).", "Our DFT code, r²SCAN DFPT permittivity and Born charges with their ground state (25 atoms, 60 k-points, further k-points of its own for the field's response): 43 s on 16 vCPUs (AMD EPYC).", "Together these used 18 vCPU-hours."]}}